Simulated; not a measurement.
{"formula": "NaCeP2S6", "space_group": "P-1", "property": "band gap", "method": {"name": "HSE06, without phonons or spin–orbit coupling", "program": "dft", "known_error": "We have no test on such magnets, and in our tests on 44 magnetic insulators of 3d metals HSE06 missed the measured gap by 0.7 eV on average."}, "notes": ["Coordinates of k are in the reciprocal axes of the conventional cell.", "The remaining notes are on the crystal's structure and ground state.", "r²SCAN leaves the 4f electron of trivalent Ce at the Fermi level, which can make an insulator a metal. A partly filled 4f shell has several states in r²SCAN, and a calculation can end in one that is up to 0.1 eV per atom above the lowest.", "r²SCAN can choose the wrong magnetic order, or give one to a crystal that really has none."], "caution": "The crystal's structure or ground state is in some doubt; see the notes after the results.", "values": {"band_gap_eV": 3.6, "gap_type": "direct", "valence_top_at": "zone-boundary point k = (0.5, 0, 0.5)", "conduction_bottom_at": "zone-boundary point k = (0.5, 0, 0.5)", "least_direct_gap_eV": 3.6}, "structure": {"cell": {"a": 7.051, "b": 7.322, "c": 9.31, "alpha": 87.42, "beta": 87.11, "gamma": 87.46}, "sites": [["Na", "2i", 0.0231, 0.0974, 0.2204], ["Ce", "2i", 0.4848, 0.6159, 0.25], ["P", "2i", 0.1423, 0.5399, 0.5324], ["P", "2i", 0.4362, 0.8935, 0.9373], ["S", "2i", 0.1272, 0.5369, 0.75], ["S", "2i", 0.1909, 0.7856, 0.4362], ["S", "2i", 0.2086, 0.8063, 0.0587], ["S", "2i", 0.3269, 0.3379, 0.4604], ["S", "2i", 0.3557, 0.3099, 0.0628], ["S", "2i", 0.3764, 0.0093, 0.7442]], "relaxed_in": "r²SCAN", "starting_structure": "a guess, made by putting other elements into another crystal's structure, and relaxing or resizing it with learned potentials"}, "ground_state": {"method": "r²SCAN", "program": "dft", "energy_above_hull_meV_per_atom": 0, "band_gap_eV": 1.0, "magnetic_order": "ferromagnetic", "kind_of_order_is_decided_in_this_method": false}, "notes_on_the_results": {"notes": ["Both edges belong to the majority spin.", "The remaining notes are on the crystal's structure and ground state.", "The magnetic order is undecided, since the lowest states are too close to rank with confidence.", "The gap depends on the order: in r²SCAN and on the same k-points, another state, with opposed spins and no net moment, has a gap that is 0.06 eV wider."]}, "run_times": {"this_property": ["HSE06 single point with band energies (20 atoms, 18 k-points, bands at 6 k-points, spin-polarised): 19 min on 16 vCPUs (Intel Xeon)."]}}